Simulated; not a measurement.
{"material": "amorphous Mg₅₃Si₄₇ oxynitride with 5% N", "family": "silicate, aluminate and oxynitride glasses", "design": {"Al": 0, "Mg": 53, "Sr": 0, "La": 0, "Y": 0, "Sc": 0, "Ta": 0, "Ti": 0, "nitrogen": 5}, "nominal_atomic_percent": {"Mg": 21.77, "Si": 19.31, "O": 55.97, "N": 2.95}, "method": "One small cell of this glass, which a learned potential quenched from the melt. r²SCAN in the DFT code relaxed the atoms without spin, in a cell whose volume the potential had set, and HSE06 was run on the result. A gap lies between a cell's highest filled and lowest empty levels at Γ, so tail and defect states count. The formation energy is from the elements' crystals and O₂ and N₂ molecules, with no correction. The quench is many orders of magnitude faster than any real melt's, and the glass has no hydrogen or pores, so a deposited film may be denser or lighter. This composition may crystallise, unmix or lose nitrogen when it is really melted.", "check_against_measurements": "None of these values has been checked against measurements.", "atoms_in_the_cell": {"Mg": 17, "N": 2, "O": 44, "Si": 15}, "shows_crystalline_order": false, "formation_energy_ev_per_atom": -2.835, "r2scan_gap_ev": 3.939, "hse06_gap_ev": 4.923, "relaxation": {"converged": true, "steps": 6, "energy_change_ev": -0.076, "largest_force_left_ev_per_angstrom": 0.044}, "structure_from_the_learned_potential": {"cubic_cell_side_angstrom": 9.874, "positions_angstrom": {"Mg": [[5.944, 3.677, 4.874], [9.302, 3.519, 3.622], [3.627, 6.412, 6.379], [1.243, 6.253, 4.477], [2.405, 8.068, 2.706], [7.081, 7.792, 5.449], [9.686, 6.852, 7.877], [2.904, 4.388, 9.22], [8.702, 2.706, 8.521], [5.853, 4.129, 8.507], [1.814, 1.415, 7.805], [0.745, 0.877, 4.011], [4.549, 6.401, 0.733], [7.402, 5.777, 2.994], [2.774, 3.806, 3.969], [7.027, 8.195, 9.843], [7.382, 1.512, 0.875]], "N": [[2.039, 3.386, 7.35], [4.598, 2.411, 7.84]], "O": [[8.521, 8.486, 8.591], [8.727, 4.719, 1.981], [1.312, 4.145, 0.749], [7.743, 4.354, 9.235], [8.033, 4.637, 4.609], [5.187, 7.184, 5.223], [3.687, 3.285, 2.466], [6.56, 1.7, 6.005], [1.886, 8.116, 4.703], [4.731, 4.309, 0.332], [0.633, 8.569, 7.078], [1.267, 5.961, 6.663], [6.381, 2.815, 1.95], [9.594, 9.406, 3.087], [7.11, 0.137, 3.96], [5.019, 7.84, 9.218], [6.618, 4.339, 6.689], [4.089, 4.974, 7.584], [3.178, 9.844, 9.022], [0.983, 4.224, 4.812], [8.231, 6.511, 6.513], [9.232, 2.252, 0.55], [7.025, 1.618, 8.679], [7.439, 9.446, 1.434], [0.909, 2.439, 2.736], [2.522, 6.23, 0.146], [7.711, 7.596, 3.559], [4.514, 1.557, 0.739], [3.227, 8.27, 7.047], [4.228, 7.199, 2.545], [8.185, 9.53, 6.208], [5.419, 9.705, 7.464], [7.068, 6.411, 0.862], [1.909, 1.795, 0.199], [9.726, 1.077, 7.899], [4.055, 3.332, 5.342], [5.642, 5.184, 3.56], [1.93, 0.592, 5.875], [9.684, 6.101, 0.007], [1.189, 6.421, 2.44], [8.978, 1.854, 4.769], [2.664, 9.72, 1.842], [3.192, 5.762, 4.484], [9.282, 4.092, 6.956]], "Si": [[4.875, 3.048, 1.462], [3.123, 0.746, 0.638], [0.99, 4.355, 6.465], [7.761, 0.923, 5.203], [1.95, 8.885, 6.105], [8.043, 9.065, 2.915], [0.801, 2.605, 1.135], [5.874, 1.419, 7.54], [4.256, 8.876, 8.244], [9.183, 9.496, 7.549], [1.182, 5.797, 0.954], [8.012, 4.94, 6.21], [3.722, 3.461, 6.907], [4.616, 6.382, 3.901], [8.239, 5.307, 0.544]]}}, "structure_relaxed_by_dft": {"cubic_cell_side_angstrom": 9.874, "positions_angstrom": {"Mg": [[5.934, 3.682, 4.831], [9.294, 3.512, 3.622], [3.639, 6.42, 6.368], [1.255, 6.253, 4.461], [2.418, 8.099, 2.698], [7.069, 7.815, 5.406], [9.682, 6.846, 7.858], [2.918, 4.368, 9.238], [8.703, 2.696, 8.52], [5.851, 4.154, 8.511], [1.83, 1.417, 7.822], [0.738, 0.887, 4.013], [4.521, 6.393, 0.747], [7.38, 5.763, 2.977], [2.784, 3.802, 3.962], [7.035, 8.185, 9.871], [7.374, 1.494, 0.891]], "N": [[2.037, 3.383, 7.348], [4.62, 2.449, 7.859]], "O": [[8.513, 8.468, 8.589], [8.725, 4.712, 1.978], [1.311, 4.158, 0.758], [7.754, 4.346, 9.229], [7.992, 4.602, 4.602], [5.186, 7.18, 5.204], [3.669, 3.259, 2.451], [6.567, 1.704, 6.009], [1.901, 8.113, 4.712], [4.744, 4.306, 0.345], [0.632, 8.567, 7.085], [1.255, 5.952, 6.66], [6.395, 2.814, 1.972], [9.601, 9.42, 3.112], [7.107, 0.093, 3.987], [5.002, 7.844, 9.231], [6.588, 4.351, 6.681], [4.078, 4.982, 7.585], [3.157, 9.866, 9.017], [0.979, 4.223, 4.812], [8.221, 6.505, 6.487], [9.236, 2.258, 0.542], [7.044, 1.592, 8.674], [7.458, 9.428, 1.447], [0.898, 2.436, 2.738], [2.531, 6.22, 0.125], [7.738, 7.571, 3.541], [4.549, 1.554, 0.733], [3.23, 8.269, 7.058], [4.21, 7.197, 2.539], [8.194, 9.532, 6.221], [5.404, 9.714, 7.496], [7.077, 6.397, 0.857], [1.939, 1.84, 0.202], [9.744, 1.075, 7.903], [4.057, 3.333, 5.342], [5.615, 5.185, 3.529], [1.937, 0.596, 5.891], [9.687, 6.107, 9.868], [1.205, 6.451, 2.422], [8.973, 1.847, 4.769], [2.67, 9.752, 1.839], [3.195, 5.753, 4.495], [9.264, 4.089, 6.949]], "Si": [[4.885, 3.042, 1.475], [3.137, 0.776, 0.642], [0.975, 4.347, 6.467], [7.759, 0.914, 5.212], [1.949, 8.888, 6.112], [8.06, 9.051, 2.923], [0.8, 2.616, 1.137], [5.872, 1.428, 7.549], [4.237, 8.885, 8.263], [9.181, 9.498, 7.562], [1.191, 5.813, 0.942], [7.986, 4.932, 6.197], [3.729, 3.47, 6.906], [4.601, 6.381, 3.889], [8.251, 5.299, 0.541]]}}, "run_times": ["a learned potential's quench at 7 K/ps in LAMMPS, 4 melts to a run, 4 runs (399 to 402 atoms): 3,713 to 4,321 s each on 4 vCPUs (AMD EPYC).", "a learned potential's quench of 6 small cells in LAMMPS (78 atoms): 235 s on 4 vCPUs (AMD EPYC).", "r²SCAN relaxation, 6 runs (78 to 80 atoms): 22 to 60 s each on 16 vCPUs (AMD EPYC, Intel Xeon).", "r²SCAN single point, 6 runs (78 to 80 atoms): 6 to 27 s each on 16 vCPUs (AMD EPYC, Intel Xeon).", "HSE06 single point, 6 runs (78 to 80 atoms): 14 to 36 s each on 16 vCPUs (AMD EPYC, Intel Xeon)."]}